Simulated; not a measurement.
{"subject": "a clean grain boundary", "material": "CoSi2 (fluorite)", "boundary": "Σ13 (431)[-111] symmetric tilt boundary", "method": "Plane-wave PAW DFT in our DFT code, at 0 K, without vibrations or spin–orbit coupling. The cell is a periodic bicrystal of 138 atoms, with two equivalent boundaries about 12 Å apart. r²SCAN relaxed its atoms (to 0.01 eV/Å, from a shaken start in place of the program's test for saddles) and its third vector, with the other two held at r²SCAN's bulk lattice. The boundary's energy is the bicrystal's excess over the perfect crystal, on the same k-points in the plane. The work of separation is the energy to part one boundary into two faces in the same repeat, so it has no plastic work and no larger reconstruction. The faces are as the cut leaves them, and may keep part of the boundary. r²SCAN relaxed the faces on a coarser mesh, and their energy is on the bicrystal's. The values in PBEsol and RPBE are single points on r²SCAN's structures, scaled evenly to each method's own bulk volume. The bicrystal's mesh has 48 k-points, a Gaussian smearing of 0.15 eV is extrapolated to none, and the smooth cutoff's middle is 510 eV in r²SCAN, 450 eV in PBEsol and 450 eV in RPBE. The search for lower electronic states was on for these energies.", "search": "Potentials only proposed the structures. 1,445 trials, many with annealing, varied the grains' slide and the boundary's number of atoms, in one coincidence cell alone, at the crystal's own composition. Most ran on the learned potential NEP89, and the learned potential PET-MAD ranked the best. The first two searches, which were independent, ended on the same energy. r²SCAN relaxed 4 candidates, and this is the lowest that ended soundly, or the simplest within 0.003 J/m² plus 0.7% of it. The cut is the weakest that the potential found among 136 flat and wavy ones, with the two weakest compared in r²SCAN.", "lab_check": "Our energies of conducting compounds' boundaries have no lab check, as we found no usable measurement.", "our_tests": "These are of samples from all our crystals. Of 62 boundaries searched again, about three times as long and from other seeds, 4 fell by 3 to 5% in energy and no other by over 1%. In 30, grains 1.7 times as thick changed the energy by 1.3% on average (at most 6.5%), and the excess volume by 0.03 Å (10% of its mean). Relaxing 13 again, with no symmetry and the program's own tolerances and test for saddles, left 12 within 0.5%, while one grain of the other transformed. On six, VASP's r²SCAN was within 3% of our DFT code's in the work of separation, and in the energy within 4%, or 0.003 J/m² for a twin of 0.02.", "doubts": ["Its work of separation is an upper bound, as a larger repeat or a further search may find a weaker cut.", "Some of these results are doubtful; see the notes after them."], "geometry": {"relation": "The upper grain is the lower one turned by 180° about the boundary's normal.", "disorientation_deg": 27.8, "lower_grain's_directions": {"x": "[-111]", "y": "[2-57]"}, "r²SCAN_lattice_constants_A": [5.316, 5.316, 5.316], "in_series": ["symmetric tilt about [-111], at 27.8° (the tilt angle, which is 0° on (110))"]}, "boundary_energy_J_m2": {"r²SCAN": 1.261, "PBEsol": 1.188, "RPBE": 1.034}, "work_of_separation_J_m2": {"r²SCAN": 2.92, "PBEsol": 3.12, "RPBE": 2.28}, "agreement": "The methods agree on the sign of the boundary's energy, and span 18% of r²SCAN's value. The methods agree on the sign of the work of separation, and span 29% of r²SCAN's value.", "r²SCAN_form": {"about": "A bond joins unlike atoms within 2.88 Å, so any between like atoms go uncounted. An atom is disturbed if its nearest shells, of twelve or more atoms, lie, as a root mean square, over a tenth of the shortest bond from their places in either grain. A hole's radius is the distance from its middle to the nearest nucleus. Counts are for one boundary.", "excess_volume_A3_per_A2": 0.18, "repeat_in_coincidence_cells": 1, "repeat's_area_A2": 72.0, "the_boundary's_plane_is": "no mirror or glide plane", "disturbed_atoms_per_nm2": 50.0, "net_bonds_missing_per_nm2": 4.2, "bonds_cut_in_separation_per_nm2": 18.0, "shortest_distances_A": {"bicrystal": {"Co–Co": 2.36, "Co–Si": 2.12, "Si–Si": 2.34}, "bulk": {"Co–Co": 3.76, "Co–Si": 2.3, "Si–Si": 2.66}}, "roomiest_hole's_radius_A": {"bicrystal": 2.3, "bulk": 2.3}}, "r²SCAN_sites": {"about": "The 12 most disturbed of the boundary's unlike sites, and then the bulk's.", "columns": ["element", "height_over_the_boundary_A", "in_each_repeat", "bonds", "shortest_bond_A", "mean_bond_A", "voronoi_volume_A3", "bader_charge_e"], "rows": [["Si", -0.5, 1, 4, 2.23, 2.25, 12.2, 0.35], ["Co", -0.21, 1, 7, 2.23, 2.31, 12.0, -0.91], ["Si", 0.68, 1, 3, 2.12, 2.2, 14.2, 0.33], ["Si", 0.66, 1, 4, 2.25, 2.34, 13.2, 0.26], ["Co", 0.65, 1, 7, 2.23, 2.3, 11.1, -0.83], ["Si", -0.36, 1, 3, 2.23, 2.28, 14.7, 0.29], ["Co", -0.32, 1, 9, 2.25, 2.44, 11.8, -0.65], ["Si", 0.72, 1, 4, 2.34, 2.46, 15.0, 0.33], ["Si", -0.43, 1, 4, 2.34, 2.43, 15.4, 0.33], ["Si", -0.45, 1, 5, 2.31, 2.4, 13.9, 0.32], ["Co", 0.95, 1, 7, 2.25, 2.34, 11.7, -0.68], ["Co", -1.41, 1, 7, 2.2, 2.33, 11.4, -0.94], ["Co", "bulk", null, 8, 2.3, 2.3, 10.6, -1.16], ["Si", "bulk", null, 4, 2.3, 2.3, 13.5, 0.58]]}, "r²SCAN_other_forms": [{"repeat_in_coincidence_cells": 1, "boundary_energy_J_m2": 1.298, "excess_volume_A3_per_A2": 0.14}, {"repeat_in_coincidence_cells": 1, "boundary_energy_J_m2": 1.349, "excess_volume_A3_per_A2": 0.17}], "r²SCAN_structure": {"about": "The relaxed bicrystal, in Cartesian Å. One boundary lies at z = 12.17, and the other at about 0.", "cell": [[9.207, 0.0, 0.0], [3.069, 7.824, 0.0], [0.0, 0.0, 24.347]], "atoms": ["Co 5.27 6.03 0.65", "Si 2.95 6.21 0.66", "Si 7.46 6.44 0.68", "Si 5.96 0.60 0.72", "Co 8.29 0.61 0.95", "Si 1.36 0.31 1.15", "Co 4.90 2.55 1.45", "Si 7.17 2.73 1.55", "Si 2.63 2.58 1.71", "Co 11.00 4.66 1.82", "Si 8.75 4.77 1.96", "Si 4.20 4.63 2.13", "Si 10.48 6.89 2.50", "Co 8.24 6.97 2.58", "Si 5.88 6.83 2.70", "Si 8.87 1.15 3.10", "Si 4.26 1.14 3.17", "Co 1.96 1.08 3.22", "Co 8.05 3.28 3.54", "Si 5.74 3.20 3.61", "Si 10.35 3.24 3.64", "Si 2.67 5.31 4.08", "Si 7.35 5.38 4.15", "Co 5.00 5.30 4.17", "Co 11.17 7.43 4.61", "Si 8.88 7.48 4.71", "Si 4.25 7.41 4.74", "Si 7.33 1.73 5.14", "Co 5.02 1.75 5.22", "Si 2.73 1.73 5.26", "Si 8.84 3.87 5.65", "Co 1.94 3.85 5.70", "Si 4.25 3.84 5.78", "Si 10.38 5.96 6.22", "Co 8.07 5.96 6.22", "Si 5.76 5.92 6.27", "Si 8.85 0.21 6.73", "Si 4.25 0.23 6.77", "Co 1.95 0.21 6.82", "Co 8.11 2.35 7.19", "Si 5.79 2.34 7.29", "Si 1.21 2.35 7.29", "Si 7.30 4.44 7.75", "Si 2.70 4.44 7.81", "Co 5.00 4.43 7.90", "Si 8.82 6.51 8.31", "Co 11.13 6.55 8.33", "Si 4.24 6.56 8.39", "Si 7.35 0.86 8.75", "Si 2.74 0.81 8.87", "Co 5.04 0.82 8.88", "Si 8.90 2.97 9.22", "Co 1.99 2.95 9.44", "Si 4.25 2.94 9.48", "Si 10.33 5.04 9.88", "Co 8.00 4.94 9.89", "Si 5.71 4.99 9.97", "Si 11.83 7.22 10.37", "Si 7.31 7.19 10.40", "Co 5.03 7.14 10.58", "Si 1.16 1.38 10.72", "Co 8.15 1.61 10.77", "Si 5.89 1.53 10.78", "Si 3.97 5.49 11.68", "Si 7.14 3.83 11.72", "Si 2.40 3.50 11.74", "Si 8.67 5.84 11.81", "Co 4.81 3.41 11.85", "Co 10.97 5.75 11.96", "Co 7.00 1.80 12.82", "Si 9.33 1.62 12.83", "Si 4.82 1.38 12.85", "Si 6.31 7.23 12.89", "Co 3.98 7.22 13.12", "Si 10.92 7.52 13.33", "Co 7.38 5.27 13.63", "Si 5.10 5.10 13.73", "Si 9.65 5.24 13.89", "Co 1.28 3.16 14.00", "Si 3.53 3.05 14.14", "Si 8.07 3.19 14.31", "Si 1.79 0.93 14.67", "Co 4.04 0.86 14.76", "Si 6.40 1.00 14.88", "Si 3.41 6.67 15.27", "Si 8.02 6.68 15.34", "Co 10.31 6.75 15.39", "Co 4.22 4.55 15.71", "Si 6.53 4.62 15.78", "Si 1.92 4.59 15.81", "Si 9.60 2.51 16.25", "Si 4.93 2.44 16.32", "Co 7.28 2.53 16.34", "Co 1.10 0.40 16.78", "Si 3.40 0.35 16.88", "Si 8.02 0.42 16.91", "Si 4.95 6.09 17.31", "Co 7.25 6.07 17.40", "Si 9.55 6.10 17.44", "Si 3.43 3.96 17.83", "Co 10.33 3.97 17.87", "Si 8.03 3.98 17.96", "Si 1.89 1.87 18.40", "Co 4.21 1.86 18.40", "Si 6.51 1.91 18.44", "Si 3.43 7.61 18.90", "Si 8.02 7.59 18.95", "Co 10.32 7.61 19.00", "Co 4.17 5.47 19.37", "Si 11.06 5.48 19.46", "Si 6.49 5.48 19.46", "Si 4.98 3.39 19.92", "Si 9.58 3.38 19.99", "Co 7.28 3.39 20.07", "Si 3.46 1.32 20.49", "Co 1.15 1.28 20.50", "Si 8.03 1.27 20.57", "Si 4.92 6.96 20.93", "Si 9.54 7.01 21.05", "Co 7.24 7.01 21.05", "Si 3.38 4.85 21.39", "Co 10.29 4.87 21.61", "Si 8.02 4.88 21.65", "Si 1.94 2.79 22.06", "Co 4.28 2.88 22.06", "Si 6.56 2.83 22.14", "Si 0.44 0.60 22.54", "Si 4.97 0.64 22.57", "Co 7.25 0.68 22.76", "Si 11.12 6.45 22.90", "Co 4.13 6.22 22.94", "Si 6.38 6.29 22.95", "Si 8.31 2.34 23.85", "Si 5.14 3.99 23.89", "Si 9.87 4.32 23.91", "Si 3.60 1.98 23.99", "Co 7.46 4.41 24.02", "Co 1.30 2.08 24.14"]}, "notes_on_the_results": {"doubts": ["So one of another composition may be lower."]}, "run_times": ["search for the boundary's low forms, on the learned potential NEP89 (in LAMMPS) and the learned potential PET-MAD, 2 runs: 1,438 to 1,479 s each on 16 vCPUs (AMD EPYC).", "r²SCAN relaxation of the bulk, in our DFT code (3 atoms): 19 s on 16 vCPUs (AMD EPYC).", "r²SCAN relaxation of one form of the boundary, with single points of it and of the perfect crystal, in our DFT code, 4 runs (132 to 138 atoms): 198 to 383 s each on 32 vCPUs (AMD EPYC, Intel Xeon).", "r²SCAN single points of the bicrystal and the perfect crystal, in our DFT code, 3 runs (138 atoms): 486 to 1,175 s each on 32 vCPUs (AMD EPYC, Intel Xeon).", "search for the weakest cut, on the learned potential PET-MAD (138 atoms): 253 s on 16 vCPUs (AMD EPYC).", "r²SCAN relaxation and single point of the cleaved cell, in our DFT code, 2 runs (138 atoms): 609 to 1,000 s each on 32 vCPUs (AMD EPYC).", "PBEsol relaxation of the bulk, in our DFT code (3 atoms): 15 s on 16 vCPUs (AMD EPYC).", "PBEsol single points of the bicrystal and the perfect crystal, in our DFT code (138 atoms): 173 s on 32 vCPUs (AMD EPYC).", "PBEsol single point of the cleaved cell, in our DFT code (138 atoms): 315 s on 32 vCPUs (Intel Xeon).", "RPBE relaxation of the bulk, in our DFT code (3 atoms): 15 s on 16 vCPUs (AMD EPYC).", "RPBE single points of the bicrystal and the perfect crystal, in our DFT code (138 atoms): 340 s on 32 vCPUs (AMD EPYC).", "RPBE single point of the cleaved cell, in our DFT code (138 atoms): 283 s on 32 vCPUs (AMD EPYC)."]}